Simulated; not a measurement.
{"material": "Pm-3m Ca₃SnO(100) on I-42d SiO₂(001)", "family": "junctions of semiconductors and insulators", "design": {"substrate": "SiO2 I-42d", "film": "Ca3SnO", "fit": 1}, "method": "One abrupt interface between two stoichiometric slabs in vacuum, at 0 K, with the film strained to the substrate. Indices are on the axes of each space group's standard setting. Each crystal was relaxed beforehand in r²SCAN+rVV10 in VASP. The learned potential PET-MAD ranked its faces and endings, and with D3 chose the arrangement, and but for magnetic metals and some other magnets set the film's thinning and inner displacements and each slab's far face, which DFT holds as they are. r²SCAN+rVV10 in our DFT code (PAW, 480 eV, dipole correction) relaxed up to 6 Å on each side of the interface, and the same atoms of each slab alone, for up to three pairs of endings. The values are those of the pair with the highest work of separation less the cost of its two cuts, which is the potential's. That pair's bare substrate is then looked up in a table, made once beforehand, of the slabs that this library's calculations relaxed for the same cut of that face. The lowest in the same cell and on the same k-mesh is taken, unless one on another mesh, or in a smaller cell that tiles this one, is clearly lower. Any with more paired anions is passed over. The table's slab is run as it stands, in this cell and on this k-mesh, and here it's 0.73 J/m² lower than the search's own. So the work of separation, the substrate's bare levels and the dipole are that slab's. The bare film is the search's own, and may not be its lowest. The field that carries the joined cell's band edges to the interface is still fitted with the search's own slab. Band edges are those of the unstrained bulk crystals in HSE06, plus any spin–orbit shift, lined up by the atoms' potentials in each slab's middle, and followed to the interface along any field there. The spin–orbit shifts of Ca₃SnO are HSE06's own, on that build. They're how far the whole zone's edges move, against the mean potential, when the coupling is turned on.", "check_against_measurements": {"summary": "The valence offsets were compared with published measurements on 103 pairs, whatever face was measured, and the conduction offsets on 40, many of them derived from measured gaps. They were 0.91 and 0.93 eV off (root mean square). Half of the valence offsets were within 0.38 eV, but 19 missed by over 1 eV, and the worst by 3.9 eV. Sorted afterwards, those with a face that is said to be made neutral by a partly filled plane, or with a warning of a field, did no better than predicting no change, and those with a gap of over 6 eV were about 1.2 eV off. The work and the dipole are unchecked. About a fifth of the library was added after this comparison: most of its magnets, ordered alloys and semimetals, every crystal of over 24 atoms, and those with Pr, Nd or a noble gas.", "properties": {"valence offset": {"bar": "missed, with a mean error in a change of 0.92 eV, against a bar of 0.35 and 1.76 for predicting no change", "least_change_taken_as_resolved": "0.95 eV"}, "conduction offset": {"bar": "missed, with a mean error in a change of 0.70 eV, against a bar of 0.35 and 1.42 for predicting no change", "least_change_taken_as_resolved": "0.95 eV"}}}, "known_limit": "Our DFT code often warns that a k-mesh, which is shifted off Γ, lacks the crystal's symmetry. For 107 bulk crystals with that warning, the HSE06 gaps were within 0.1 eV of VASP's. Its effect on the slabs is untested.", "warnings": ["Nothing tests how far the two crystals would react in time, or whether this interface could be grown. Other faces, endings or oxygen contents can give very different values."], "caution": "Some of these results are doubtful; see the notes after them.", "substrate": {"formula": "SiO2", "space_group": "I-42d", "lattice_lengths_A": [4.886, 4.886, 7.298], "face": "(001)", "cells_in_the_ending": 1, "outer_planes_before_relaxing": "O, Si at 0.9 Å, O₂ at 1.8 Å, Si at 2.7 Å (the cut goes through a plane of O₂, and leaves it partly filled, with O)", "on_the_relaxed_bare_face": "each element's outermost atom lies at a depth of 0.0 Å for O and 1.1 Å for Si", "hse06_gap_eV": 7.83, "r2scan_rvv10_gap_without_spin_orbit_coupling_eV": 6.53, "spin_orbit_coupling_included": false, "bare_ionisation_energy_eV": 9.82, "bare_electron_affinity_eV": 1.99}, "film": {"formula": "Ca3SnO", "space_group": "Pm-3m", "lattice_lengths_A": [4.809, 4.809, 4.809], "face": "(100)", "cells_in_the_ending": 2, "outer_planes_before_relaxing": "Ca₂O, Ca₂Sn₂ at 2.4 Å", "on_the_relaxed_bare_face": "each element's outermost atom lies at a depth of 0.0 Å for O, 0.0 Å for Ca and 2.1 Å for Sn", "note": "The lattice lengths are the unstrained crystal's, and the bare levels the strained film's.", "hse06_gap_eV": 0.19, "r2scan_rvv10_gap_without_spin_orbit_coupling_eV": 0.12, "spin_orbit_coupling_included": true, "bare_ionisation_energy_eV": 1.68, "bare_electron_affinity_eV": 1.49}, "fit": "2 cells of Ca₃SnO(100) on 2 of SiO₂(001), with [001] along [100], in 47.7 Å² and 110 atoms; the film is strained by +1.6% and +1.6% in the plane and −0.8% along its normal", "values": {"valence_offset_eV": 7.22, "conduction_offset_eV": -0.42, "work_of_separation_J_per_m2": 1.53, "shortest_distance_across_A": 1.61, "interface_dipole_eV": -0.92, "alignment": "straddling (type I), with the lower conduction edge in Ca₃SnO and the higher valence edge in Ca₃SnO"}, "standard_errors": {}, "definitions": {"valence_offset_eV": "The film's valence edge less the substrate's.", "conduction_offset_eV": "The film's conduction edge less the substrate's.", "work_of_separation_J_per_m2": "The energy to part the interface into two relaxed slabs, with the film still strained.", "shortest_distance_across_A": "The shortest distance between an atom of the substrate and one of the film.", "interface_dipole_eV": "How far joining raises the film's levels against the substrate's, from where a common vacuum level puts them."}, "search": ["the learned potential PET-MAD, with D3's dispersion, relaxed 32 placings, and has a work of separation of 2.68 J/m² for this one, against its own bare slabs", "SiO₂ ends, before relaxing and in one cell of its face, in O, Si at 0.9 Å, O₂ at 1.8 Å, Si at 2.7 Å (the cut goes through a plane of O₂, and leaves it partly filled, with O)", "Ca₃SnO(100) is made neutral by a partly filled outer plane, and ends, before relaxing and in 2 cells of its face, in Ca₂O, Ca₂Sn₂ at 2.4 Å"], "other_endings": [], "bonding": "shortest distance across 1.61 Å (O–Si, the film's atom first); contacts within 1.17 times their covalent radii and 0.7 Å of both atoms' shortest: O–Si 2.1 per nm² at 1.61 Å, Ca–O 6.3 per nm² at 2.24–2.38 Å", "structure": {"cell_A": [[4.886, 0.0, 0.0], [0.0, 9.771, 0.0], [0.0, 0.0, 56.0]], "symbols": "O Si O O Si O O Si O O Si O O Si O O Si O O Si O O Si O O Si O O Si O O Si O O Si O O Si O O Si O O Si O O Si O O Si O O Si O O Si O O Si O Ca Ca O Ca Sn Ca Sn Ca Ca O Ca Ca O Ca Sn Ca Sn Ca Ca O Ca Ca O Ca Sn Ca Sn Ca Ca O Ca Ca O Ca Sn Ca Sn Ca Ca O Ca Ca O Ca Sn Ca Sn Ca Ca O", "substrate_atoms": 60, "positions_from_the_learned_potential_A": [[2.18, 3.16, 6.97], [2.69, 4.27, 7.86], [4.2, 4.53, 8.27], [1.79, 0.42, 8.72], [0.33, 0.2, 9.4], [4.63, 1.56, 10.01], [0.55, 4.0, 10.57], [0.06, 2.61, 11.2], [1.2, 1.95, 12.14], [3.63, 2.93, 12.07], [2.44, 2.44, 13.04], [1.92, 3.66, 13.95], [2.97, 1.22, 13.95], [2.44, 4.89, 14.86], [3.66, 4.36, 15.77], [1.22, 0.53, 15.77], [0.0, 0.0, 16.69], [4.36, 1.22, 17.6], [0.53, 3.66, 17.6], [0.0, 2.44, 18.51], [1.21, 1.99, 19.5], [3.69, 2.85, 19.55], [2.44, 2.38, 20.44], [2.13, 3.54, 21.55], [2.71, 1.06, 21.37], [2.63, 4.95, 22.14], [3.87, 4.81, 23.19], [0.63, 0.04, 22.83], [4.6, 9.02, 23.92], [0.28, 5.15, 25.33], [2.18, 8.05, 6.97], [2.69, 9.16, 7.86], [4.2, 9.41, 8.27], [1.79, 5.3, 8.72], [0.33, 5.08, 9.4], [4.63, 6.45, 10.01], [0.55, 8.88, 10.57], [0.06, 7.49, 11.2], [1.2, 6.84, 12.14], [3.63, 7.82, 12.07], [2.44, 7.33, 13.04], [1.92, 8.55, 13.95], [2.97, 6.11, 13.95], [2.44, 9.77, 14.86], [3.66, 9.24, 15.77], [1.22, 5.41, 15.77], [0.0, 4.89, 16.69], [4.36, 6.11, 17.6], [0.53, 8.55, 17.6], [0.0, 7.33, 18.51], [1.21, 6.76, 19.42], [3.67, 7.91, 19.4], [2.5, 7.2, 20.24], [2.04, 8.25, 21.37], [3.14, 5.9, 20.95], [2.11, 9.6, 22.19], [3.03, 9.38, 23.54], [1.43, 5.66, 22.94], [0.12, 5.79, 23.88], [4.69, 7.41, 23.9], [0.0, 7.41, 48.97], [2.44, 4.81, 49.01], [0.01, 5.3, 49.03], [0.01, 4.9, 46.78], [2.45, 7.66, 46.95], [0.01, 0.63, 46.84], [2.45, 2.77, 46.61], [0.01, 7.66, 44.54], [2.45, 5.24, 44.41], [0.01, 5.24, 44.38], [0.01, 2.78, 44.3], [2.45, 0.32, 44.45], [0.01, 0.32, 44.47], [0.01, 5.22, 42.05], [2.45, 7.66, 42.05], [0.01, 0.33, 42.05], [2.45, 2.78, 42.05], [0.01, 7.66, 39.66], [2.45, 5.22, 39.66], [0.01, 5.22, 39.66], [0.01, 2.78, 39.66], [2.45, 0.33, 39.66], [0.01, 0.33, 39.66], [0.01, 5.22, 37.28], [2.45, 7.66, 37.28], [0.01, 0.33, 37.28], [2.45, 2.78, 37.28], [0.01, 7.66, 34.89], [2.45, 5.22, 34.89], [0.01, 5.22, 34.89], [0.01, 2.78, 34.89], [2.45, 0.33, 34.89], [0.01, 0.33, 34.89], [0.01, 5.22, 32.5], [2.45, 7.66, 32.5], [0.01, 0.33, 32.5], [2.45, 2.78, 32.5], [0.01, 7.63, 30.24], [2.46, 5.19, 30.03], [0.02, 5.2, 30.1], [0.01, 2.82, 29.98], [2.44, 0.36, 30.18], [0.0, 0.36, 30.17], [0.09, 5.65, 27.5], [2.48, 7.69, 27.98], [4.84, 0.08, 27.86], [2.42, 2.68, 27.6], [4.82, 2.96, 25.45], [2.31, 0.02, 25.73], [4.83, 9.74, 25.35]], "relaxed_positions_A": [[2.18, 3.16, 6.97], [2.69, 4.27, 7.86], [4.2, 4.53, 8.27], [1.79, 0.42, 8.72], [0.33, 0.2, 9.4], [4.63, 1.56, 10.01], [0.55, 4.0, 10.57], [0.06, 2.61, 11.2], [1.2, 1.95, 12.14], [3.63, 2.93, 12.07], [2.44, 2.44, 13.04], [1.92, 3.66, 13.95], [2.97, 1.22, 13.95], [2.44, 4.89, 14.86], [3.66, 4.36, 15.77], [1.22, 0.53, 15.77], [0.0, 0.0, 16.69], [4.36, 1.22, 17.6], [0.53, 3.66, 17.6], [0.0, 2.44, 18.51], [1.22, 2.0, 19.47], [3.68, 2.85, 19.51], [2.45, 2.36, 20.45], [2.17, 3.51, 21.55], [2.72, 1.01, 21.3], [2.66, 4.94, 22.15], [3.92, 4.82, 23.14], [0.63, 0.04, 22.77], [4.61, 9.02, 23.9], [0.29, 5.18, 25.32], [2.18, 8.05, 6.97], [2.69, 9.16, 7.86], [4.2, 9.41, 8.27], [1.79, 5.3, 8.72], [0.33, 5.08, 9.4], [4.63, 6.45, 10.01], [0.55, 8.88, 10.57], [0.06, 7.49, 11.2], [1.2, 6.84, 12.14], [3.63, 7.82, 12.07], [2.44, 7.33, 13.04], [1.92, 8.55, 13.95], [2.97, 6.11, 13.95], [2.44, 9.77, 14.86], [3.66, 9.24, 15.77], [1.22, 5.41, 15.77], [0.0, 4.89, 16.69], [4.36, 6.11, 17.6], [0.53, 8.55, 17.6], [0.0, 7.33, 18.51], [1.22, 6.77, 19.39], [3.65, 7.9, 19.36], [2.51, 7.18, 20.25], [2.07, 8.22, 21.38], [3.13, 5.85, 20.89], [2.12, 9.59, 22.2], [3.05, 9.41, 23.52], [1.46, 5.65, 22.92], [0.15, 5.8, 23.87], [4.71, 7.41, 23.79], [-0.01, 7.43, 48.98], [2.43, 4.82, 49.02], [-0.0, 5.32, 49.04], [-0.0, 4.91, 46.79], [2.44, 7.67, 46.95], [-0.0, 0.64, 46.85], [2.44, 2.78, 46.62], [-0.0, 7.67, 44.55], [2.44, 5.25, 44.42], [-0.0, 5.25, 44.39], [-0.0, 2.79, 44.31], [2.44, 0.33, 44.46], [-0.0, 0.34, 44.48], [-0.0, 5.23, 42.06], [2.44, 7.68, 42.06], [-0.0, 0.35, 42.06], [2.44, 2.79, 42.06], [-0.0, 7.68, 39.67], [2.44, 5.23, 39.67], [-0.0, 5.23, 39.67], [-0.0, 2.79, 39.67], [2.44, 0.35, 39.67], [-0.0, 0.35, 39.67], [-0.0, 5.23, 37.28], [2.44, 7.68, 37.28], [-0.0, 0.35, 37.28], [2.44, 2.79, 37.28], [-0.0, 7.68, 34.9], [2.44, 5.23, 34.9], [-0.0, 5.23, 34.9], [-0.0, 2.79, 34.9], [2.44, 0.35, 34.9], [-0.0, 0.35, 34.9], [-0.0, 5.23, 32.51], [2.44, 7.68, 32.51], [-0.0, 0.35, 32.51], [2.44, 2.79, 32.51], [0.0, 7.64, 30.26], [2.45, 5.22, 30.05], [0.01, 5.23, 30.11], [-0.0, 2.83, 30.0], [2.43, 0.36, 30.2], [-0.01, 0.37, 30.17], [0.06, 5.71, 27.52], [2.45, 7.71, 28.01], [4.84, 0.08, 27.89], [2.42, 2.65, 27.61], [4.84, 2.98, 25.56], [2.34, 0.02, 25.77], [4.87, 9.73, 25.32]], "largest_force_eV_per_A": 0.046}, "notes_on_the_results": {"warnings": ["SiO₂'s bare levels, and so the dipole, are those of its partly filled plane, and may be far from a real surface's. So may the line-up, where the crystals hardly bond.", "Ca₃SnO's bare levels, and so the dipole, are those of its partly filled plane, and may be far from a real surface's. So may the line-up, where the crystals hardly bond.", "The joined cell has rearranged, moving an atom of O in SiO₂ by 1.7 Å, and another search could end elsewhere.", "Alone, the slab of SiO₂ has rearranged, moving an atom of O by 2.5 Å. Its bare levels are that slab's, and the work is measured against it.", "The method joins the film to the table's slab again only where under 0.5 J/m² of work is left, so this joined cell is the search's own, and may not be the lowest. A lower one would have a higher work, and could have another line-up and dipole.", "The comparison with measurements had each search's own bare slabs and joined cell, so it doesn't test a work that is found this way.", "The comparison with measurements had no search of the whole zone, and took every spin–orbit shift from r²SCAN, so it doesn't test how the edges of Ca₃SnO are found here."]}, "run_times": ["structure search with the learned potential PET-MAD and D3 (110 atoms): 497 s on 16 vCPUs (AMD EPYC).", "r²SCAN+rVV10 potentials and edges of a bulk crystal in our DFT code, 2 runs (5 to 6 atoms): 4 to 6 s each on 16 vCPUs (AMD EPYC).", "HSE06 band edges of a bulk crystal in our DFT code, 2 runs (5 to 6 atoms): 8 s each on 16 vCPUs (AMD EPYC).", "r²SCAN+rVV10 relaxation of a slab in our DFT code, 3 runs (50 to 110 atoms): 86 to 246 s each on 16 vCPUs (AMD EPYC, Intel Xeon).", "r²SCAN+rVV10 single point of a slab in our DFT code, 3 runs (50 to 110 atoms): 14 to 66 s each on 16 vCPUs (AMD EPYC).", "r²SCAN+rVV10 single point of the table's slab in our DFT code (60 atoms): 19 s on 16 vCPUs (AMD EPYC).", "HSE06 band edges of SiO₂, at listed points and over the zone, in our DFT code (6 atoms): 9 s on 16 vCPUs (AMD EPYC).", "HSE06 band edges of Ca₃SnO, at listed points and over the zone, in our DFT code (5 atoms): 8 s on 16 vCPUs (Intel Xeon).", "HSE06 band edges of Ca₃SnO over the zone, without and with spin–orbit coupling, each started from r²SCAN, in our DFT code (5 atoms): 51 s on 16 vCPUs (Intel Xeon)."]}